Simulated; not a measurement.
{"formula": "Ti3V2Ga3", "space_group": "P6_3/mcm", "property": "Bader charges", "method": {"name": "r²SCAN, with Bader's analysis of the density", "program": "our DFT code", "known_error": "In our tests on over 100 crystals, our DFT code's and VASP's mean charges of an element differed by 0.01 e in the median, and by about 0.3 e at most, in perchlorates, where our DFT code's match a calculation with all the electrons."}, "notes": ["A Bader charge is not an oxidation state: in a salt it's usually smaller, and in an alloy it also counts how the atoms share the space.", "Our own script averages the atoms' charges, and gives any maximum of the density on a bond between two like atoms of a non-metal or metalloid to those atoms.", "Electrons between the atoms, as in an electride, count as an atom's unless the density has a maximum there.", "The remaining notes are on the crystal's structure and ground state.", "r²SCAN can give a metal moments that are too large, or that the real one lacks, and can choose the wrong order."], "caution": "The crystal's structure or ground state is in some doubt; see the notes after the results.", "values": {"mean_charges_e": {"Ti": 1.08, "V": 0.64, "Ga": -1.51}, "mean_basin_volumes_Å3": {"Ti": 12.8, "V": 12.1, "Ga": 20.4}}, "structure": {"cell": {"a": 7.498, "c": 5.086}, "sites": [["Ti", "6g", 0.2409, 0, 0.25], ["V", "4d", "1/3", "2/3", 0], ["Ga", "6g", 0.6017, 0, 0.25]], "relaxed_in": "r²SCAN", "starting_structure": "a guess, made by putting other elements into another crystal's structure, and relaxing or resizing it with learned potentials"}, "ground_state": {"method": "r²SCAN", "program": "our DFT code", "energy_above_hull_meV_per_atom": 0, "magnetic_order": "antiferromagnetic"}, "notes_on_the_results": {"notes": ["The remaining notes are on the crystal's structure and ground state.", "In its magnetic order, a distortion shifts atoms by up to 0.02 Å, which is averaged out in the structure that is given."]}, "run_times": {"this_property": ["Our DFT code, r²SCAN single point with Bader charges (32 atoms, 180 k-points, spin-polarised): 55 s on 16 vCPUs (AMD EPYC)."]}}